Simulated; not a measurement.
{"material": "R-3c NaNO₃(0001) on Pnnm OsSb₂(110)", "family": "junctions of semiconductors and insulators", "design": {"substrate": "OsSb2", "film": "NaNO3", "fit": 1}, "method": "One abrupt interface between two stoichiometric slabs in vacuum, at 0 K, with the film strained to the substrate. Indices are on the axes of each space group's standard setting. Each crystal was relaxed beforehand in r²SCAN+rVV10 in VASP. The learned potential PET-MAD ranked its faces and endings, and with D3 chose the arrangement, and but for magnetic metals and some other magnets set the film's thinning and inner displacements and each slab's far face, which DFT holds as they are. r²SCAN+rVV10 in our DFT code (PAW, 480 eV, dipole correction) relaxed up to 6 Å on each side of the interface, and the same atoms of each slab alone, for up to three pairs of endings. The values are those of the pair with the highest work of separation less the cost of its two cuts, which is the potential's less what the bare slabs gain in DFT. Band edges are those of the unstrained bulk crystals in HSE06, plus any spin–orbit shift from r²SCAN in VASP, lined up by the atoms' potentials in each slab's middle, and followed to the interface along any field there.", "check_against_measurements": {"summary": "The valence offsets were compared with published measurements on 103 pairs, whatever face was measured, and the conduction offsets on 40, many of them derived from measured gaps. They were 0.91 and 0.93 eV off (root mean square). Half of the valence offsets were within 0.38 eV, but 19 missed by over 1 eV, and the worst by 3.9 eV. Sorted afterwards, those with a face that is said to be made neutral by a partly filled plane, or with a warning of a field, did no better than predicting no change, and those with a gap of over 6 eV were about 1.2 eV off. The work and the dipole are unchecked. About a fifth of the library was added after this comparison: most of its magnets, ordered alloys and semimetals, every crystal of over 24 atoms, and those with Pr, Nd or a noble gas.", "properties": {"valence offset": {"bar": "missed, with a mean error in a change of 0.92 eV, against a bar of 0.35 and 1.76 for predicting no change", "least_change_taken_as_resolved": "0.95 eV"}, "conduction offset": {"bar": "missed, with a mean error in a change of 0.70 eV, against a bar of 0.35 and 1.42 for predicting no change", "least_change_taken_as_resolved": "0.95 eV"}}}, "known_limit": "Our DFT code often warns that a k-mesh, which is shifted off Γ, lacks the crystal's symmetry. For 107 bulk crystals with that warning, the HSE06 gaps were within 0.1 eV of VASP's. Its effect on the slabs is untested.", "warnings": ["Nothing tests how far the two crystals would react in time, or whether this interface could be grown. Other faces, endings or oxygen contents can give very different values."], "caution": "Some of these results are doubtful; see the notes after them.", "substrate": {"formula": "OsSb2", "space_group": "Pnnm", "lattice_lengths_A": [5.95, 6.703, 3.226], "face": "(110)", "cells_in_the_ending": 1, "outer_planes_before_relaxing": "Sb, Sb at 1.3 Å, Os₂ at 2.0 Å, Sb at 2.8 Å", "on_the_relaxed_bare_face": "each element's outermost atom lies at a depth of 0.0 Å for Sb and 1.6 Å for Os", "hse06_gap_eV": 0.88, "r2scan_rvv10_gap_without_spin_orbit_coupling_eV": 0.51, "spin_orbit_coupling_included": true, "bare_ionisation_energy_eV": 5.13, "bare_electron_affinity_eV": 4.24}, "film": {"formula": "NaNO3", "space_group": "R-3c", "lattice_lengths_A": [5.034, 5.034, 15.959], "face": "(0001)", "cells_in_the_ending": 2, "outer_planes_before_relaxing": "NO₃, Na₂ at 1.3 Å, N₂O₆ at 2.7 Å", "on_the_relaxed_bare_face": "each element's outermost atom lies at a depth of 0.0 Å for O, 0.1 Å for N and 1.1 Å for Na", "note": "The lattice lengths are the unstrained crystal's, and the bare levels the strained film's.", "hse06_gap_eV": 5.13, "r2scan_rvv10_gap_without_spin_orbit_coupling_eV": 3.61, "spin_orbit_coupling_included": false, "bare_ionisation_energy_eV": 8.12, "bare_electron_affinity_eV": 2.99}, "fit": "4 cells of NaNO₃(0001) on 3 of OsSb₂(110), with [1-100] along [1-10], in 86.7 Å² and 230 atoms; the film is strained by +2.8% and −3.9% in the plane and +0.9% along its normal", "values": {"valence_offset_eV": -2.99, "conduction_offset_eV": 1.26, "work_of_separation_J_per_m2": 0.27, "shortest_distance_across_A": 2.55, "interface_dipole_eV": 0.01, "alignment": "straddling (type I), with the lower conduction edge in OsSb₂ and the higher valence edge in OsSb₂"}, "standard_errors": {}, "definitions": {"valence_offset_eV": "The film's valence edge less the substrate's.", "conduction_offset_eV": "The film's conduction edge less the substrate's.", "work_of_separation_J_per_m2": "The energy to part the interface into two relaxed slabs, with the film still strained.", "shortest_distance_across_A": "The shortest distance between an atom of the substrate and one of the film.", "interface_dipole_eV": "How far joining raises the film's levels against the substrate's, from where a common vacuum level puts them."}, "search": ["the learned potential PET-MAD, with D3's dispersion, relaxed 32 placings, and has a work of separation of 0.37 J/m² for this one", "OsSb₂ ends, before relaxing and in one cell of its face, in Sb, Sb at 1.3 Å, Os₂ at 2.0 Å, Sb at 2.8 Å", "NaNO₃(0001) is made neutral by a partly filled outer plane, and ends, before relaxing and in 2 cells of its face, in NO₃, Na₂ at 1.3 Å, N₂O₆ at 2.7 Å"], "other_endings": [], "bonding": "shortest distance across 2.55 Å (O–Sb, the film's atom first); contacts within 1.17 times their covalent radii and 0.7 Å of both atoms' shortest: Na–Sb 2.3 per nm² at 3.37–3.42 Å", "structure": {"cell_A": [[0.0, 8.963, 0.0], [-9.677, 0.0, 0.0], [0.0, 0.0, 56.0]], "symbols": "Sb Sb Os Os Sb Sb Sb Sb Os Os Sb Sb Sb Sb Os Os Sb Sb Sb Sb Os Os Sb Sb Sb Sb Os Os Sb Sb Sb Sb Os Os Sb Sb Sb Sb Os Os Sb Sb Sb Sb Os Os Sb Sb Sb Sb Os Os Sb Sb Sb Sb Os Os Sb Sb Sb Sb Os Os Sb Sb Sb Sb Os Os Sb Sb Sb Sb Os Os Sb Sb Sb Sb Os Os Sb Sb Sb Sb Os Os Sb Sb N O O O Na Na N O O O N O O O Na Na N O O O N O O O Na Na N O O O N O O O Na Na N O O O N O O O Na Na N O O O N O O O Na Na N O O O N O O O Na Na N O O O N O O O Na Na N O O O N O O O Na Na N O O O N O O O Na Na N O O O N O O O Na Na N O O O N O O O Na Na N O O O N O O O Na Na N O O O N O O O Na Na N O O O", "substrate_atoms": 90, "positions_from_the_learned_potential_A": [[-6.45, 3.89, 7.1], [-4.84, 8.83, 8.05], [-6.45, 6.88, 8.83], [-4.84, 2.43, 8.73], [-4.84, 4.96, 9.65], [-6.45, 1.86, 10.78], [-6.45, 7.96, 11.2], [-4.84, 4.85, 12.47], [-6.45, 2.89, 13.26], [-4.84, 7.37, 13.26], [-4.84, 0.92, 14.04], [-6.45, 6.82, 15.3], [-6.45, 3.97, 15.66], [-4.84, 0.9, 16.92], [-6.45, 7.9, 17.71], [-4.84, 3.42, 17.71], [-4.84, 5.93, 18.49], [-6.45, 2.87, 19.75], [-6.45, 0.02, 20.11], [-4.84, 5.92, 21.37], [-6.45, 3.95, 22.16], [-4.84, 8.43, 22.16], [-4.84, 1.98, 22.94], [-6.45, 7.81, 24.18], [-6.45, 4.97, 24.62], [-4.91, 1.91, 25.78], [-6.46, 8.84, 26.51], [-4.82, 4.42, 26.69], [-4.77, 7.01, 27.29], [-6.39, 3.78, 28.67], [-3.23, 3.89, 7.1], [-1.61, 8.83, 8.05], [-3.23, 6.88, 8.83], [-1.62, 2.43, 8.73], [-1.61, 4.96, 9.65], [-3.23, 1.86, 10.78], [-3.23, 7.96, 11.2], [-1.61, 4.85, 12.47], [-3.23, 2.89, 13.26], [-1.61, 7.37, 13.26], [-1.61, 0.92, 14.04], [-3.23, 6.82, 15.3], [-3.23, 3.97, 15.66], [-1.61, 0.9, 16.92], [-3.23, 7.9, 17.71], [-1.61, 3.42, 17.71], [-1.61, 5.93, 18.49], [-3.23, 2.87, 19.75], [-3.23, 0.02, 20.11], [-1.61, 5.92, 21.37], [-3.23, 3.95, 22.16], [-1.61, 8.43, 22.16], [-1.61, 1.98, 22.94], [-3.23, 7.88, 24.21], [-3.22, 5.0, 24.59], [-1.52, 1.91, 25.77], [-3.21, 0.05, 26.56], [-1.63, 4.42, 26.68], [-1.64, 6.99, 27.31], [-3.22, 2.78, 28.21], [-0.0, 3.89, 7.1], [-8.07, 8.83, 8.05], [-0.0, 6.88, 8.83], [-8.07, 2.43, 8.73], [-8.06, 4.96, 9.65], [-0.0, 1.86, 10.78], [-0.0, 7.96, 11.2], [-8.06, 4.85, 12.47], [0.0, 2.89, 13.26], [-8.06, 7.37, 13.26], [-8.06, 0.92, 14.04], [0.0, 6.82, 15.3], [0.0, 3.97, 15.66], [-8.06, 0.9, 16.92], [0.0, 7.9, 17.71], [-8.06, 3.42, 17.71], [-8.06, 5.93, 18.49], [0.0, 2.87, 19.75], [0.0, 0.02, 20.11], [-8.06, 5.92, 21.37], [0.0, 3.95, 22.16], [-8.06, 8.43, 22.16], [-8.06, 1.98, 22.94], [-9.67, 7.81, 24.19], [-9.68, 4.97, 24.62], [-8.05, 1.92, 25.87], [-9.65, 8.85, 26.52], [-8.07, 4.45, 26.77], [-8.06, 7.01, 27.39], [-0.06, 3.73, 28.66], [-8.13, 8.56, 48.79], [-2.43, 7.66, 48.9], [-2.96, 0.8, 48.84], [-9.33, 8.24, 48.6], [-0.92, 1.02, 47.75], [-8.37, 6.05, 47.59], [-0.99, 7.27, 46.14], [-1.64, 8.34, 46.14], [-1.55, 6.17, 46.34], [-9.43, 7.29, 45.94], [-8.23, 2.83, 46.44], [-8.84, 3.92, 46.6], [-8.88, 1.78, 46.25], [-2.15, 2.81, 46.47], [-0.95, 4.31, 45.0], [-8.26, 8.93, 44.82], [-1.02, 1.48, 43.52], [-0.42, 0.38, 43.48], [-0.38, 2.55, 43.54], [-2.27, 1.5, 43.52], [-8.29, 5.88, 43.55], [-2.82, 4.8, 43.65], [-2.84, 6.97, 43.51], [-9.54, 5.86, 43.48], [-8.25, 3.01, 42.15], [-0.99, 7.49, 42.15], [-8.22, 0.01, 40.81], [-8.84, 1.09, 40.81], [-8.86, 7.89, 40.79], [-2.13, 0.04, 40.81], [-0.96, 4.49, 40.81], [-1.58, 5.57, 40.81], [-1.6, 3.41, 40.79], [-9.38, 4.52, 40.81], [-8.24, 6.0, 39.46], [-0.98, 1.51, 39.46], [-8.27, 3.02, 38.12], [-2.82, 1.94, 38.12], [-2.79, 4.09, 38.14], [-9.52, 2.99, 38.12], [-1.01, 7.5, 38.12], [-0.4, 6.42, 38.12], [-0.37, 8.57, 38.14], [-2.26, 7.47, 38.12], [-0.99, 4.5, 36.78], [-8.25, 0.02, 36.78], [-0.94, 1.63, 35.36], [-1.5, 2.74, 35.23], [-1.6, 0.58, 35.41], [-9.36, 1.58, 35.41], [-8.23, 6.08, 35.39], [-8.83, 7.18, 35.38], [-8.88, 5.01, 35.36], [-2.14, 5.88, 35.29], [-1.09, 7.62, 34.2], [-8.24, 3.17, 34.11], [-1.07, 4.69, 32.43], [-0.14, 3.84, 32.48], [-0.8, 5.91, 32.5], [-2.25, 4.32, 32.26], [-8.35, 0.26, 32.73], [-2.72, 8.15, 32.6], [-2.96, 1.34, 32.52], [-9.59, 0.13, 32.87], [-8.33, 6.31, 31.76], [-0.89, 1.82, 31.59], [-0.9, 8.0, 30.07], [-1.44, 0.14, 30.09], [-1.59, 6.98, 29.65], [-9.39, 7.83, 30.34], [-3.29, 8.56, 48.79], [-7.27, 7.66, 48.9], [-7.8, 0.8, 48.84], [-4.49, 8.24, 48.6], [-5.76, 1.02, 47.75], [-3.53, 6.05, 47.59], [-5.82, 7.27, 46.14], [-6.47, 8.34, 46.14], [-6.39, 6.17, 46.34], [-4.59, 7.29, 45.94], [-3.39, 2.83, 46.44], [-4.0, 3.92, 46.6], [-4.04, 1.78, 46.25], [-6.98, 2.81, 46.47], [-5.78, 4.31, 45.0], [-3.42, 8.93, 44.82], [-5.86, 1.48, 43.52], [-5.26, 0.38, 43.48], [-5.21, 2.55, 43.54], [-7.11, 1.5, 43.52], [-3.45, 5.88, 43.55], [-7.66, 4.8, 43.65], [-7.68, 6.97, 43.51], [-4.7, 5.86, 43.48], [-3.41, 3.01, 42.15], [-5.83, 7.49, 42.15], [-3.38, 0.01, 40.81], [-4.0, 1.09, 40.81], [-4.02, 7.89, 40.79], [-6.97, 0.04, 40.81], [-5.8, 4.49, 40.81], [-6.42, 5.57, 40.81], [-6.44, 3.41, 40.79], [-4.55, 4.52, 40.81], [-3.4, 6.0, 39.46], [-5.82, 1.51, 39.46], [-3.43, 3.02, 38.12], [-7.65, 1.94, 38.12], [-7.62, 4.09, 38.14], [-4.68, 2.99, 38.12], [-5.85, 7.5, 38.12], [-5.23, 6.42, 38.12], [-5.2, 8.57, 38.14], [-7.1, 7.47, 38.12], [-5.83, 4.5, 36.78], [-3.41, 0.02, 36.78], [-5.76, 1.58, 35.32], [-6.3, 2.72, 35.26], [-6.46, 0.55, 35.36], [-4.51, 1.5, 35.33], [-3.38, 6.0, 35.33], [-3.9, 7.14, 35.36], [-4.1, 4.99, 35.31], [-6.98, 6.05, 35.41], [-5.8, 7.6, 34.13], [-3.45, 3.13, 34.02], [-5.78, 4.7, 32.55], [-5.11, 3.65, 32.38], [-5.21, 5.81, 32.6], [-7.02, 4.63, 32.65], [-3.45, 0.19, 32.58], [-7.6, 8.24, 32.81], [-7.89, 1.41, 32.51], [-4.69, 0.06, 32.62], [-3.26, 6.27, 31.3], [-5.87, 1.66, 31.44], [-5.94, 7.55, 30.11], [-6.32, 8.71, 30.18], [-6.7, 6.6, 30.23], [-4.71, 7.31, 29.76]], "relaxed_positions_A": [[-6.45, 3.89, 7.1], [-4.84, 8.83, 8.05], [-6.45, 6.88, 8.83], [-4.84, 2.43, 8.73], [-4.84, 4.96, 9.65], [-6.45, 1.86, 10.78], [-6.45, 7.96, 11.2], [-4.84, 4.85, 12.47], [-6.45, 2.89, 13.26], [-4.84, 7.37, 13.26], [-4.84, 0.92, 14.04], [-6.45, 6.82, 15.3], [-6.45, 3.97, 15.66], [-4.84, 0.9, 16.92], [-6.45, 7.9, 17.71], [-4.84, 3.42, 17.71], [-4.84, 5.93, 18.49], [-6.45, 2.87, 19.75], [-6.45, 0.02, 20.11], [-4.84, 5.92, 21.37], [-6.45, 3.95, 22.16], [-4.84, 8.43, 22.16], [-4.84, 1.98, 22.94], [-6.45, 7.82, 24.19], [-6.46, 4.98, 24.6], [-4.9, 1.92, 25.79], [-6.46, 8.86, 26.52], [-4.84, 4.46, 26.66], [-4.8, 7.0, 27.33], [-6.43, 3.76, 28.65], [-3.23, 3.89, 7.1], [-1.61, 8.83, 8.05], [-3.23, 6.88, 8.83], [-1.62, 2.43, 8.73], [-1.61, 4.96, 9.65], [-3.23, 1.86, 10.78], [-3.23, 7.96, 11.2], [-1.61, 4.85, 12.47], [-3.23, 2.89, 13.26], [-1.61, 7.37, 13.26], [-1.61, 0.92, 14.04], [-3.23, 6.82, 15.3], [-3.23, 3.97, 15.66], [-1.61, 0.9, 16.92], [-3.23, 7.9, 17.71], [-1.61, 3.42, 17.71], [-1.61, 5.93, 18.49], [-3.23, 2.87, 19.75], [-3.23, 0.02, 20.11], [-1.61, 5.92, 21.37], [-3.23, 3.95, 22.16], [-1.61, 8.43, 22.16], [-1.61, 1.98, 22.94], [-3.23, 7.87, 24.21], [-3.22, 4.99, 24.59], [-1.61, 1.92, 25.73], [-3.24, 0.03, 26.56], [-1.62, 4.41, 26.66], [-1.62, 6.99, 27.31], [-3.29, 2.87, 28.26], [-0.0, 3.89, 7.1], [-8.07, 8.83, 8.05], [-0.0, 6.88, 8.83], [-8.07, 2.43, 8.73], [-8.06, 4.96, 9.65], [-0.0, 1.86, 10.78], [-0.0, 7.96, 11.2], [-8.06, 4.85, 12.47], [0.0, 2.89, 13.26], [-8.06, 7.37, 13.26], [-8.06, 0.92, 14.04], [0.0, 6.82, 15.3], [0.0, 3.97, 15.66], [-8.06, 0.9, 16.92], [0.0, 7.9, 17.71], [-8.06, 3.42, 17.71], [-8.06, 5.93, 18.49], [0.0, 2.87, 19.75], [0.0, 0.02, 20.11], [-8.06, 5.92, 21.37], [0.0, 3.95, 22.16], [-8.06, 8.43, 22.16], [-8.06, 1.98, 22.94], [-9.67, 7.86, 24.21], [-9.68, 4.99, 24.61], [-8.02, 1.93, 25.81], [-9.67, 8.98, 26.57], [-8.05, 4.46, 26.7], [-8.1, 7.03, 27.43], [0.04, 2.92, 28.27], [-8.11, 8.72, 48.76], [-2.41, 7.82, 48.88], [-2.95, 0.97, 48.81], [-9.31, 8.4, 48.57], [-0.9, 1.18, 47.72], [-8.35, 6.21, 47.56], [-0.97, 7.43, 46.11], [-1.62, 8.5, 46.12], [-1.54, 6.34, 46.31], [-9.41, 7.45, 45.91], [-8.21, 2.99, 46.41], [-8.82, 4.08, 46.58], [-8.86, 1.95, 46.22], [-2.13, 2.97, 46.44], [-0.93, 4.47, 44.97], [-8.24, 9.09, 44.79], [-1.0, 1.64, 43.49], [-0.41, 0.54, 43.46], [-0.36, 2.71, 43.51], [-2.25, 1.67, 43.5], [-8.27, 6.04, 43.52], [-2.81, 4.96, 43.62], [-2.82, 7.13, 43.48], [-9.52, 6.02, 43.45], [-8.23, 3.17, 42.12], [-0.97, 7.65, 42.12], [-8.2, 0.17, 40.78], [-8.82, 1.25, 40.79], [-8.84, 8.05, 40.77], [-2.11, 0.2, 40.78], [-0.95, 4.65, 40.78], [-1.56, 5.73, 40.79], [-1.59, 3.57, 40.77], [-9.37, 4.68, 40.78], [-8.23, 6.16, 39.44], [-0.97, 1.68, 39.44], [-8.25, 3.18, 38.1], [-2.8, 2.1, 38.09], [-2.77, 4.25, 38.11], [-9.5, 3.15, 38.09], [-0.99, 7.66, 38.1], [-0.38, 6.58, 38.09], [-0.35, 8.73, 38.11], [-2.25, 7.64, 38.09], [-0.97, 4.66, 36.75], [-8.23, 0.18, 36.75], [-0.91, 1.81, 35.4], [-1.56, 2.88, 35.27], [-1.52, 0.71, 35.43], [-9.35, 1.84, 35.5], [-8.21, 6.22, 35.41], [-8.83, 7.3, 35.46], [-8.83, 5.13, 35.36], [-2.09, 6.17, 35.32], [-0.95, 7.77, 34.07], [-8.26, 3.36, 33.94], [-1.0, 4.91, 32.44], [-0.34, 3.85, 32.39], [-0.4, 6.01, 32.54], [-2.25, 4.88, 32.38], [-8.24, 0.45, 32.87], [-2.8, 8.29, 32.75], [-2.77, 1.5, 32.64], [-9.47, 0.54, 33.05], [-8.21, 6.7, 31.24], [-0.81, 1.79, 31.38], [-1.15, 8.24, 30.17], [-1.95, 0.22, 30.07], [-1.55, 7.06, 29.86], [-9.65, 8.42, 30.51], [-3.27, 8.72, 48.76], [-7.25, 7.82, 48.88], [-7.79, 0.97, 48.81], [-4.47, 8.4, 48.57], [-5.74, 1.18, 47.72], [-3.51, 6.21, 47.56], [-5.81, 7.43, 46.11], [-6.46, 8.5, 46.12], [-6.38, 6.34, 46.31], [-4.58, 7.45, 45.91], [-3.38, 2.99, 46.41], [-3.99, 4.08, 46.58], [-4.03, 1.95, 46.22], [-6.97, 2.97, 46.44], [-5.77, 4.47, 44.97], [-3.4, 9.09, 44.79], [-5.84, 1.64, 43.49], [-5.25, 0.54, 43.46], [-5.2, 2.71, 43.51], [-7.09, 1.67, 43.5], [-3.44, 6.04, 43.52], [-7.65, 4.96, 43.62], [-7.66, 7.13, 43.48], [-4.68, 6.02, 43.45], [-3.39, 3.17, 42.12], [-5.81, 7.65, 42.12], [-3.37, 0.17, 40.78], [-3.98, 1.25, 40.79], [-4.0, 8.05, 40.77], [-6.95, 0.2, 40.78], [-5.79, 4.65, 40.78], [-6.4, 5.73, 40.79], [-6.42, 3.57, 40.77], [-4.53, 4.68, 40.78], [-3.39, 6.16, 39.44], [-5.81, 1.68, 39.44], [-3.41, 3.18, 38.1], [-7.64, 2.1, 38.09], [-7.61, 4.25, 38.11], [-4.67, 3.15, 38.09], [-5.83, 7.66, 38.1], [-5.22, 6.58, 38.09], [-5.19, 8.73, 38.11], [-7.09, 7.64, 38.09], [-5.81, 4.66, 36.75], [-3.39, 0.18, 36.75], [-5.75, 1.8, 35.39], [-6.38, 2.88, 35.27], [-6.36, 0.71, 35.43], [-4.5, 1.82, 35.45], [-3.34, 6.2, 35.39], [-3.95, 7.29, 35.43], [-3.98, 5.12, 35.41], [-6.96, 6.21, 35.41], [-5.79, 7.76, 34.12], [-3.42, 3.37, 33.93], [-5.83, 4.87, 32.58], [-5.25, 3.77, 32.43], [-5.15, 5.91, 32.78], [-7.08, 4.94, 32.53], [-3.4, 0.43, 32.78], [-7.68, 8.3, 32.92], [-7.58, 1.49, 32.64], [-4.64, 0.46, 32.95], [-3.5, 6.6, 31.2], [-5.71, 1.72, 31.24], [-5.87, 8.04, 30.29], [-6.85, 8.81, 30.25], [-6.04, 6.79, 30.22], [-4.71, 8.5, 30.35]], "largest_force_eV_per_A": 0.188}, "notes_on_the_results": {"warnings": ["Alone, the slab of OsSb₂ has states deep in its gap, as a face that isn't fully reconstructed does. Its bare levels, the dipole and the work may therefore be far from a real surface's, and so may the line-up where the crystals hardly bond.", "NaNO₃'s bare levels, and so the dipole, are those of its partly filled plane, and may be far from a real surface's. So may the line-up, where the crystals hardly bond.", "The joined cell has next to no gap in r²SCAN, so the offsets depend on how the states there are filled."]}, "run_times": ["structure search with the learned potential PET-MAD and D3 (230 atoms): 1,147 s on 16 vCPUs (AMD EPYC).", "r²SCAN+rVV10 potentials and edges of a bulk crystal in our DFT code, 2 runs (6 to 10 atoms): 4 to 6 s each on 16 vCPUs (AMD EPYC).", "HSE06 band edges of a bulk crystal in our DFT code, 2 runs (6 to 10 atoms): 7 to 11 s each on 16 vCPUs (AMD EPYC).", "r²SCAN+rVV10 relaxation of a slab in our DFT code, 4 runs (90 to 230 atoms): 140 to 3,106 s each on 16 vCPUs (AMD EPYC, Intel Xeon).", "r²SCAN+rVV10 single point of a slab in our DFT code, 3 runs (90 to 230 atoms): 55 to 377 s each on 16 vCPUs (AMD EPYC)."]}